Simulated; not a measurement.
{"formula": "Ra2Ru7O18", "space_group": "P-1", "property": "orbital make-up of the electronic states", "method": {"name": "r²SCAN, with Löwdin's projections of the states", "program": "our DFT code", "known_error": "In our tests on 61 crystals, our DFT code and VASP agreed within 0.05 eV on a centre and 1 point on a share nine times in ten, but another choice of orbitals often changes a share by 10 to 60% of itself, and typically moves a centre by 0.1 eV, or by 0.3 for an early metal's d and 0.7 for a metal's p."}, "notes": ["Our DFT code projects the states on free atoms' orbitals, made orthogonal by Löwdin's method, and our own script averages over energy, so counts and shares are approximate.", "A shell's centre is the mean energy of the middle 80% of its filled states, over all its element's atoms, and its marks are the means around their 10% and 90% points. Its count includes its share of the bonds, so a formally empty shell has one too.", "What a shell has below the lowest energy that is counted, as in the 2s bands of N, O and F, is left out, so its count can be short.", "Energies are from the valence-band top, and states are counted down to −12 eV. A shell may have gaps between its marks, so its centre is a mean and needn't be a level. Weight in a distant band can pull a mark far out, and the centre too.", "The shares of the highest filled and the lowest empty state are means over any states that are degenerate with them. Those within 0.3 eV can differ, since a flatter band nearby can outweigh that state.", "The rest of the states lies in shells that aren't named, such as most elements' outer s, or in no orbital, as between the atoms. Most metals' empty p shells aren't projected on, so their neighbours' counts and shares take in part of that weight.", "The empty d shell of Ra is projected on for the shares, and not for the counts.", "The d shell of Ra is wide enough to take in part of the neighbours' states, so its weight in the filled states can be too high.", "The values leave out spin–orbit coupling.", "The remaining notes are on the crystal's structure and ground state.", "Nearly all the compounds of Ra from which the hull is built are copies of like elements' compounds, so a missing competing phase is likelier than usual.", "The magnetic orders were compared without spin–orbit coupling, which is strong on Ru, and can change which is lowest.", "r²SCAN can choose the wrong magnetic order, or give one to a crystal that really has none."], "caution": "The crystal's structure or ground state is in some doubt; see the notes after the results.", "values": {"filled_shells": {"Ru 4d": {"electrons_per_atom": 5.8, "centre_eV": -4.1, "lower_mark_eV": -7.4, "upper_mark_eV": -0.6}, "O 2p": {"electrons_per_atom": 4.8, "centre_eV": -4.26, "lower_mark_eV": -7.1, "upper_mark_eV": -1.6}}, "shares_within_0.3_eV_of_the_valence_band_top_percent": {"Ru 4d": 64, "O 2p": 33, "Ra 6d": 1, "the rest": 3}, "shares_within_0.3_eV_of_the_conduction_band_bottom_percent": {"Ru 4d": 66, "O 2p": 29, "Ra 6d": 1, "the rest": 3}, "shares_of_the_highest_filled_state_percent": {"Ru 4d": 63, "O 2p": 34, "the rest": 3}, "shares_of_the_lowest_empty_state_percent": {"Ru 4d": 68, "O 2p": 28, "the rest": 4}}, "structure": {"cell": {"a": 6.839, "b": 7.191, "c": 7.563, "alpha": 93.68, "beta": 93.87, "gamma": 115.42}, "sites": [["Ra", "2i", 0.3184, 0.6899, 0.1283], ["Ru", "1a", 0, 0, 0], ["Ru", "2i", 0.1764, 0.3825, 0.6977], ["Ru", "2i", 0.1939, 0.8741, 0.6806], ["Ru", "2i", 0.3927, 0.2772, 0.3827], ["O", "2i", 0.0839, 0.7685, 0.4462], ["O", "2i", 0.0865, 0.265, 0.9112], ["O", "2i", 0.0996, 0.5992, 0.7655], ["O", "2i", 0.1038, 0.1327, 0.2513], ["O", "2i", 0.2668, 0.9907, 0.9235], ["O", "2i", 0.2867, 0.1714, 0.6093], ["O", "2i", 0.3187, 0.511, 0.4854], ["O", "2i", 0.476, 0.5607, 0.8066], ["O", "2i", 0.4867, 0.9088, 0.6637]], "relaxed_in": "r²SCAN", "starting_structure": "a guess, made by putting other elements into another crystal's structure, with its cell estimated from like compounds, by learned potentials and a fit to DFT's volumes"}, "ground_state": {"method": "r²SCAN", "program": "our DFT code", "energy_above_hull_meV_per_atom": 0, "magnetic_order": "antiferromagnetic"}, "notes_on_the_results": {"notes": ["The remaining notes are on the crystal's structure and ground state.", "A non-collinear magnetic order, of which none was calculated, is likely to be lower.", "The ground state's band edges weren't searched for again with spin–orbit coupling, so its gap with that may be too wide.", "Without a U, the gap in r²SCAN of a compound with moments on an open d shell can be several times too narrow."]}, "run_times": {"this_property": ["Our DFT code, r²SCAN single point with density of states, 2 runs (54 atoms, 60 k-points, 324-point k-mesh for the density of states, spin-polarised): 17 to 29 min each on 16 vCPUs (Intel Xeon).", "Of these, the runs added for the analysis of the shells (methods run: r²SCAN) used 4.6 vCPU-hours.", "Of these, the runs added for the analysis of the band edges (methods run: r²SCAN) used 7.8 vCPU-hours.", "A calculation may also rest on runs that weren't added for it."]}}